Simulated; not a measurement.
{"series": "Ordered monolayers: R = undec-10-enyl; R–SH → RS* + H*", "what_changes": "the face", "about": "These values are gathered from the members' own records, and the series may have further members that aren't given here. A pair of members is compared in the methods that have both. The methods disagree on it if two put it in opposite orders, each by more than any stated margin, and it's otherwise too close to tell if one is within that margin. Signs are counted likewise. A percentage is null where the mean size is within the margin. Agreement between methods doesn't show that they're right.", "quantities": [{"quantity": "the energy of the equation, per molecule, in eV", "methods_and_checks": ["Plane-wave PAW DFT in VASP 6.6.1, at 0 K with no vibrations. rev-vdW-DF2 relaxed the structures, and r²SCAN+rVV10, optB88-vdW and BEEF-vdW are single points on those. Each member's value is that of its density nearest to close packing, of up to three, leaving out any so crowded that a sparser layer is over 0.1 eV lower per molecule and lower even per area, and if possible any with an unbound molecule. Its note gives that density, which also moves its values. These calculations missed our marks against measured monolayers, as their changes of work function are off by 69 to 87%, mostly too negative, and their energies are unchecked. A second, harder search of 55 random layers found a packing over 0.1 eV lower for 3 of them, by up to 0.3 eV (16%). It moved their changes of work function, which depend strongly on the packing, by about 0.14 eV (12%) on average, and by up to 1.6 eV."], "members": [{"member": "bare AlN(10-10)", "note": "At 4.32 molecules per nm².", "rev-vdW-DF2": -3.77, "r²SCAN+rVV10": -3.95, "optB88-vdW": -4.18, "BEEF-vdW": -3.38}, {"member": "bare Cu₂O(111)", "note": "At 4.84 molecules per nm². The molecules have pulled 2 Cu a cell out of the face, so they may go on to etch it.", "rev-vdW-DF2": -2.4, "r²SCAN+rVV10": -2.56, "optB88-vdW": -2.79, "BEEF-vdW": -2.0}, {"member": "bare GaN(10-10)", "note": "At 4.06 molecules per nm².", "rev-vdW-DF2": -3.5, "r²SCAN+rVV10": -3.73, "optB88-vdW": -3.93, "BEEF-vdW": -3.08}, {"member": "bare anatase TiO₂(101)", "note": "At 5.17 molecules per nm². Protons moved as it relaxed. In each cell the molecules have given none to the face, where by the equation they give 2. The values are of the relaxed structure.", "rev-vdW-DF2": -1.57, "r²SCAN+rVV10": -1.7, "optB88-vdW": -2.03, "BEEF-vdW": -0.94}, {"member": "bare monoclinic HfO₂(-111)", "note": "At 4.58 molecules per nm². Protons moved as it relaxed. In each cell the molecules have given 1 to the face, where by the equation they give 2. The values are of the relaxed structure.", "rev-vdW-DF2": -1.92, "r²SCAN+rVV10": -2.11, "optB88-vdW": -2.34, "BEEF-vdW": -1.17}, {"member": "bare monoclinic HfO₂(001)", "note": "At 3.79 molecules per nm².", "rev-vdW-DF2": -2.27, "r²SCAN+rVV10": -2.53, "optB88-vdW": -2.67, "BEEF-vdW": -1.56}, {"member": "bare monoclinic WO₃(001)", "note": "At 3.69 molecules per nm². Protons moved as it relaxed. In each cell the molecules have given none to the face, where by the equation they give 2. The values are of the relaxed structure.", "rev-vdW-DF2": -1.73, "r²SCAN+rVV10": -1.81, "optB88-vdW": -2.18, "BEEF-vdW": -1.21}, {"member": "bare monoclinic ZrO₂(-111)", "note": "At 4.51 molecules per nm². Protons moved as it relaxed. In each cell the molecules have given 1 to the face, where by the equation they give 2. The values are of the relaxed structure.", "rev-vdW-DF2": -1.87, "r²SCAN+rVV10": -2.04, "optB88-vdW": -2.29, "BEEF-vdW": -1.15}, {"member": "bare rutile SnO₂(110)", "note": "At 4.66 molecules per nm². The layer closes the slab's gap, so electrons pass between the molecules and the slab. These functionals' gaps are too small, so the change of work function may be far off: for a thiol on SnO₂ that transfer made about 1 eV (40%) of it.", "rev-vdW-DF2": -2.04, "r²SCAN+rVV10": -2.2, "optB88-vdW": -2.42, "BEEF-vdW": -1.5}, {"member": "bare rutile TiO₂(110)", "note": "At 3.49 molecules per nm². Protons moved as it relaxed. In each cell the molecules have given 1 to the face, where by the equation they give 2. The values are of the relaxed structure.", "rev-vdW-DF2": -1.67, "r²SCAN+rVV10": -1.78, "optB88-vdW": -2.09, "BEEF-vdW": -1.18}, {"member": "bare wurtzite ZnO(10-10)", "note": "At 4.47 molecules per nm².", "rev-vdW-DF2": -2.54, "r²SCAN+rVV10": -2.71, "optB88-vdW": -2.96, "BEEF-vdW": -2.21}, {"member": "bare α-Al₂O₃(0001)", "note": "At 5.11 molecules per nm².", "rev-vdW-DF2": -2.22, "r²SCAN+rVV10": -2.28, "optB88-vdW": -2.65, "BEEF-vdW": -1.84}], "agreement": {"margin": 0.1, "all methods": {"on_each_member's_sign": {"agree": 12, "disagree": 0}, "on_each_pair's_order": {"agree": 54, "disagree": 1, "too_close_to_tell": 11}}, "r²SCAN+rVV10 against rev-vdW-DF2": {"on_each_member's_sign": {"agree": 12, "disagree": 0}, "on_each_pair's_order": {"agree": 59, "disagree": 0, "too_close_to_tell": 7}, "mean_difference": -0.158, "mean_absolute_difference_as_percent_of_the_mean_size": 6.9, "mean_absolute_difference_in_changes_between_members_as_percent_of_their_mean_size": 8.8}, "optB88-vdW against rev-vdW-DF2": {"on_each_member's_sign": {"agree": 12, "disagree": 0}, "on_each_pair's_order": {"agree": 61, "disagree": 0, "too_close_to_tell": 5}, "mean_difference": -0.419, "mean_absolute_difference_as_percent_of_the_mean_size": 18.3, "mean_absolute_difference_in_changes_between_members_as_percent_of_their_mean_size": 3.4}, "BEEF-vdW against rev-vdW-DF2": {"on_each_member's_sign": {"agree": 12, "disagree": 0}, "on_each_pair's_order": {"agree": 57, "disagree": 0, "too_close_to_tell": 9}, "mean_difference": 0.523, "mean_absolute_difference_as_percent_of_the_mean_size": 22.8, "mean_absolute_difference_in_changes_between_members_as_percent_of_their_mean_size": 22.8}}}, {"quantity": "the change of work function, in eV", "methods_and_checks": ["Plane-wave PAW DFT in VASP 6.6.1, at 0 K with no vibrations. rev-vdW-DF2 relaxed the structures, and r²SCAN+rVV10, optB88-vdW and BEEF-vdW are single points on those. Each member's value is that of its density nearest to close packing, of up to three, leaving out any so crowded that a sparser layer is over 0.1 eV lower per molecule and lower even per area, and if possible any with an unbound molecule. Its note gives that density, which also moves its values. These calculations missed our marks against measured monolayers, as their changes of work function are off by 69 to 87%, mostly too negative, and their energies are unchecked. A second, harder search of 55 random layers found a packing over 0.1 eV lower for 3 of them, by up to 0.3 eV (16%). It moved their changes of work function, which depend strongly on the packing, by about 0.14 eV (12%) on average, and by up to 1.6 eV."], "members": [{"member": "bare AlN(10-10)", "note": "At 4.32 molecules per nm².", "rev-vdW-DF2": -0.14, "r²SCAN+rVV10": -0.06, "optB88-vdW": -0.12, "BEEF-vdW": 0.0}, {"member": "bare Cu₂O(111)", "note": "At 4.84 molecules per nm². The molecules have pulled 2 Cu a cell out of the face, so they may go on to etch it.", "rev-vdW-DF2": -0.97, "r²SCAN+rVV10": -0.95, "optB88-vdW": -0.98, "BEEF-vdW": -0.86}, {"member": "bare GaN(10-10)", "note": "At 4.06 molecules per nm².", "rev-vdW-DF2": -0.64, "r²SCAN+rVV10": -0.57, "optB88-vdW": -0.63, "BEEF-vdW": -0.52}, {"member": "bare anatase TiO₂(101)", "note": "At 5.17 molecules per nm². Protons moved as it relaxed. In each cell the molecules have given none to the face, where by the equation they give 2. The values are of the relaxed structure.", "rev-vdW-DF2": -1.85, "r²SCAN+rVV10": -1.89, "optB88-vdW": -1.86, "BEEF-vdW": -1.85}, {"member": "bare monoclinic HfO₂(-111)", "note": "At 4.58 molecules per nm². Protons moved as it relaxed. In each cell the molecules have given 1 to the face, where by the equation they give 2. The values are of the relaxed structure.", "rev-vdW-DF2": -0.48, "r²SCAN+rVV10": -0.41, "optB88-vdW": -0.47, "BEEF-vdW": -0.41}, {"member": "bare monoclinic HfO₂(001)", "note": "At 3.79 molecules per nm².", "rev-vdW-DF2": -1.24, "r²SCAN+rVV10": -1.2, "optB88-vdW": -1.24, "BEEF-vdW": -1.18}, {"member": "bare monoclinic WO₃(001)", "note": "At 3.69 molecules per nm². Protons moved as it relaxed. In each cell the molecules have given none to the face, where by the equation they give 2. The values are of the relaxed structure.", "rev-vdW-DF2": -1.57, "r²SCAN+rVV10": -1.57, "optB88-vdW": -1.57, "BEEF-vdW": -1.55}, {"member": "bare monoclinic ZrO₂(-111)", "note": "At 4.51 molecules per nm². Protons moved as it relaxed. In each cell the molecules have given 1 to the face, where by the equation they give 2. The values are of the relaxed structure.", "rev-vdW-DF2": -0.35, "r²SCAN+rVV10": -0.29, "optB88-vdW": -0.35, "BEEF-vdW": -0.29}, {"member": "bare rutile SnO₂(110)", "note": "At 4.66 molecules per nm². The layer closes the slab's gap, so electrons pass between the molecules and the slab. These functionals' gaps are too small, so the change of work function may be far off: for a thiol on SnO₂ that transfer made about 1 eV (40%) of it.", "rev-vdW-DF2": -2.36, "r²SCAN+rVV10": -2.02, "optB88-vdW": -2.37, "BEEF-vdW": -2.2}, {"member": "bare rutile TiO₂(110)", "note": "At 3.49 molecules per nm². Protons moved as it relaxed. In each cell the molecules have given 1 to the face, where by the equation they give 2. The values are of the relaxed structure.", "rev-vdW-DF2": -1.02, "r²SCAN+rVV10": -1.0, "optB88-vdW": -1.02, "BEEF-vdW": -0.96}, {"member": "bare wurtzite ZnO(10-10)", "note": "At 4.47 molecules per nm².", "rev-vdW-DF2": -0.43, "r²SCAN+rVV10": -0.32, "optB88-vdW": -0.43, "BEEF-vdW": -0.3}, {"member": "bare α-Al₂O₃(0001)", "note": "At 5.11 molecules per nm².", "rev-vdW-DF2": 0.83, "r²SCAN+rVV10": 0.99, "optB88-vdW": 0.85, "BEEF-vdW": 0.96}], "agreement": {"margin": 0.3, "all methods": {"on_each_member's_sign": {"agree": 9, "disagree": 0, "too_close_to_tell": 3}, "on_each_pair's_order": {"agree": 53, "disagree": 0, "too_close_to_tell": 13}}, "r²SCAN+rVV10 against rev-vdW-DF2": {"on_each_member's_sign": {"agree": 10, "disagree": 0, "too_close_to_tell": 2}, "on_each_pair's_order": {"agree": 53, "disagree": 0, "too_close_to_tell": 13}, "mean_difference": 0.0775, "mean_absolute_difference_as_percent_of_the_mean_size": 8.5, "mean_absolute_difference_in_changes_between_members_as_percent_of_their_mean_size": 10.2}, "optB88-vdW against rev-vdW-DF2": {"on_each_member's_sign": {"agree": 11, "disagree": 0, "too_close_to_tell": 1}, "on_each_pair's_order": {"agree": 54, "disagree": 0, "too_close_to_tell": 12}, "mean_difference": 0.0025, "mean_absolute_difference_as_percent_of_the_mean_size": 0.8, "mean_absolute_difference_in_changes_between_members_as_percent_of_their_mean_size": 1.2}, "BEEF-vdW against rev-vdW-DF2": {"on_each_member's_sign": {"agree": 9, "disagree": 0, "too_close_to_tell": 3}, "on_each_pair's_order": {"agree": 54, "disagree": 0, "too_close_to_tell": 12}, "mean_difference": 0.0883, "mean_absolute_difference_as_percent_of_the_mean_size": 8.9, "mean_absolute_difference_in_changes_between_members_as_percent_of_their_mean_size": 6.0}}}]}